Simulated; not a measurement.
{"series": "The (31-41) twin boundary in WC type crystals", "what_changes": "the crystal", "about": "These values are gathered from the members' own records, and the series may have further members that aren't given here. A pair of members is compared in the methods that have both. The methods disagree on it if two put it in opposite orders, each by more than any stated margin, and it's otherwise too close to tell if one is within that margin. Signs are counted likewise. A percentage is null where the mean size is within the margin. Agreement between methods doesn't show that they're right.", "quantities": [{"quantity": "the boundary's energy, in J/m²", "methods_and_checks": ["DFT at 0 K in the DFT code, on the lowest form that a search with potentials found, but for any that was set aside. r²SCAN relaxed it, and PBEsol and RPBE are single points, scaled to their own bulk volumes. The boundary has the crystal's own composition. The parted faces keep the boundary's repeat, with no larger reconstruction, and may keep part of the boundary. A larger repeat or a further search may find a weaker cut. Our energies of conducting compounds' boundaries have no lab check, as we found no usable measurement."], "members": [{"member": "TaN", "r²SCAN": 3.189, "PBEsol": 3.202, "RPBE": 2.736}, {"member": "WC", "r²SCAN": 3.717, "PBEsol": 3.724, "RPBE": 3.423}], "agreement": {"margin": 0.02, "all methods": {"on_each_member's_sign": {"agree": 2, "disagree": 0}, "on_each_pair's_order": {"agree": 1, "disagree": 0}}, "PBEsol against r²SCAN": {"on_each_member's_sign": {"agree": 2, "disagree": 0}, "on_each_pair's_order": {"agree": 1, "disagree": 0}, "mean_difference": 0.01, "mean_absolute_difference_as_percent_of_the_mean_size": 0.3, "mean_absolute_difference_in_changes_between_members_as_percent_of_their_mean_size": 1.1}, "RPBE against r²SCAN": {"on_each_member's_sign": {"agree": 2, "disagree": 0}, "on_each_pair's_order": {"agree": 1, "disagree": 0}, "mean_difference": -0.373, "mean_absolute_difference_as_percent_of_the_mean_size": 10.8, "mean_absolute_difference_in_changes_between_members_as_percent_of_their_mean_size": 30.1}}}, {"quantity": "the work of separation, in J/m²", "methods_and_checks": ["DFT at 0 K in the DFT code, on the lowest form that a search with potentials found, but for any that was set aside. r²SCAN relaxed it, and PBEsol and RPBE are single points, scaled to their own bulk volumes. The boundary has the crystal's own composition. The parted faces keep the boundary's repeat, with no larger reconstruction, and may keep part of the boundary. A larger repeat or a further search may find a weaker cut. Our energies of conducting compounds' boundaries have no lab check, as we found no usable measurement."], "members": [{"member": "TaN", "r²SCAN": 3.37, "PBEsol": 3.54, "RPBE": 2.71}, {"member": "WC", "r²SCAN": 4.74, "PBEsol": 5.04, "RPBE": 3.96}], "agreement": {"margin": 0.04, "all methods": {"on_each_member's_sign": {"agree": 2, "disagree": 0}, "on_each_pair's_order": {"agree": 1, "disagree": 0}}, "PBEsol against r²SCAN": {"on_each_member's_sign": {"agree": 2, "disagree": 0}, "on_each_pair's_order": {"agree": 1, "disagree": 0}, "mean_difference": 0.235, "mean_absolute_difference_as_percent_of_the_mean_size": 5.8, "mean_absolute_difference_in_changes_between_members_as_percent_of_their_mean_size": 9.5}, "RPBE against r²SCAN": {"on_each_member's_sign": {"agree": 2, "disagree": 0}, "on_each_pair's_order": {"agree": 1, "disagree": 0}, "mean_difference": -0.72, "mean_absolute_difference_as_percent_of_the_mean_size": 17.8, "mean_absolute_difference_in_changes_between_members_as_percent_of_their_mean_size": 8.8}}}, {"quantity": "the excess volume, in Å³/Å²", "methods_and_checks": ["DFT at 0 K in the DFT code, on the lowest form that a search with potentials found, but for any that was set aside. r²SCAN relaxed it, and PBEsol and RPBE are single points, scaled to their own bulk volumes. The boundary has the crystal's own composition. The parted faces keep the boundary's repeat, with no larger reconstruction, and may keep part of the boundary. A larger repeat or a further search may find a weaker cut. Our energies of conducting compounds' boundaries have no lab check, as we found no usable measurement."], "members": [{"member": "TaN", "r²SCAN": 0.61}, {"member": "WC"}]}]}